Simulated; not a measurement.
{"property": "migration barrier, by several methods", "host": "AlN", "host_structure": "wurtzite", "defect": "vacancy of Al", "charge": -3, "unpaired_electrons": 0, "definition": "One hop of an atom of Al into the fully charged vacancy, over the shortest distance between two sites of that element (in r²SCAN's perfect crystal, 3.07 Å), counted from the lower of its two ends. It had one elastic band, and no other path or form was sought, so it needn't be the barrier to long-range diffusion. That charge needn't be the stable one. This hop runs at 36° to the c axis, which lies along z.", "in_every_method": "The structures are r²SCAN's, in fixed supercells on the host's r²SCAN lattice, and the other methods' values are at those. A method shares the doubts of those that it builds on. There is no zero-point, thermal or spin–orbit term, and the two functionals have no added dispersion term. The supercells have no spin polarisation. A charged cell has a uniform background, and no correction, which would nearly cancel in a barrier.", "check_against_measurements": "The measured barriers were in cubic halides, LiH, MgO and SrTiO₃, and all but one were under 1 eV, so they say little of other oxides, nitrides or higher charges, whose errors may be several times as large.", "methods": [{"method": "r²SCAN", "program": "dft", "how": "Plane-wave PAW DFT at 520 eV, in 300 sites. The structures were relaxed with Γ alone, and the value is from single points with one mean-value k-point.", "known_error": "It missed 18 measured barriers of vacancies in simple salts and oxides by 0.10 eV on average (at worst 0.34 too low).", "barrier_eV": 2.47, "energies_of_the_band's_images_as_relaxed_eV": [0.0, 0.89, 2.48, 1.44, 0.72, 0.52, 0.0]}, {"method": "HSE06", "program": "dft", "how": "r²SCAN's value, plus the change from r²SCAN to HSE06 in self-consistent single points, in 96 sites at 520 eV with 2×2×2 k-points.", "known_error": "It missed 18 measured barriers of vacancies in simple salts and oxides by 0.12 eV on average (at worst 0.38 too low).", "barrier_eV": 2.47}, {"method": "RPA+ on r²SCAN's orbitals", "program": "dft", "how": "r²SCAN's value, plus the change from r²SCAN to exact exchange with random-phase correlation and a local short-range correction, evaluated once on r²SCAN's orbitals. That is for the whole cell of 96 sites at 500 eV, without the cores' correlation, at the one k-point (½, ½, 0).", "known_error": "It missed 18 measured barriers of vacancies in simple salts and oxides by 0.09 eV on average (at worst 0.33 too low). Another k-point moved its change by up to 0.24 eV in a test with a small gap, and by 0.03 or less in four others.", "barrier_eV": 2.47, "each_run_with_its_scf": ["8.3 minutes on 32 vCPUs, with 17 GiB", "7.5 minutes on 32 vCPUs, with 17 GiB"]}, {"method": "RPA+ on HSE06's orbitals", "program": "dft", "how": "HSE06's value, plus the change from HSE06 to exact exchange with random-phase correlation and a local short-range correction, evaluated once on HSE06's orbitals. That is for the whole cell of 96 sites at 500 eV, without the cores' correlation, at the one k-point (½, ½, 0).", "known_error": "It missed 18 measured barriers of vacancies in simple salts and oxides by 0.09 eV on average (at worst 0.34 too low). Other k-points moved its change by up to 0.05 eV in five hops in Si and Ge.", "barrier_eV": 2.48, "each_run_with_its_scf": ["10.5 minutes on 32 vCPUs, with 24 GiB", "9.0 minutes on 32 vCPUs, with 24 GiB"]}, {"method": "CCSD(T) embedded in RPA+", "program": "dft", "how": "The value in RPA+ on HSE06's orbitals, plus the change when coupled cluster with singles, doubles and perturbative triples replaces it for 64 electrons on and around 12 Al and 8 N, in the same cell and at the same k-point. It keeps about 8 to 11 virtual natural orbitals for each occupied one, with an MP2 correction for more. The rest of the crystal stays in RPA+.", "known_error": "It missed 18 measured barriers of vacancies in simple salts and oxides by 0.09 eV on average (at worst 0.34 too low). A larger region or more virtual orbitals moved it by up to 0.03 eV in five simple closed-shell hops.", "barrier_eV": 2.51, "each_run_with_its_scf_and_rpa": ["40.1 minutes on 32 vCPUs, with 39 GiB", "40.2 minutes on 32 vCPUs, with 39 GiB"]}], "warnings_in_those_runs": {"correlation_precision": "With these settings, the correlated method runs partly below double precision."}, "structures": {"about": "r²SCAN's places in the smaller cell, in Å, of the atoms near the change, at the minimum and then at the saddle, where like atoms are paired by nearness. A star marks CCSD(T)'s region.", "unit_cell_ang": [[3.107, 0.0, 0.0], [-1.553, 2.69, 0.0], [0.0, 0.0, 4.978]], "supercell_ang": [[0.0, 0.0, 9.957], [0.0, 10.762, 0.0], [-9.32, 5.381, 0.0]], "atoms": ["Al* 0.00 0.00 0.00 → 0.71 -0.51 0.77", "N* -0.20 0.11 1.79 → -0.18 0.10 2.12", "N* 1.53 -0.88 -0.70 → 1.69 -0.98 -0.69", "N* -1.59 -0.90 -0.64 → -1.59 -0.97 -0.59", "N* -0.01 1.83 -0.64 → 0.03 1.90 -0.61", "N* 1.53 -2.88 1.79 → 1.46 -2.72 1.70", "Al* 1.53 -2.65 0.00 → 1.59 -2.79 -0.14", "N* 3.26 0.11 1.79 → 3.13 0.10 1.72", "Al* 3.06 0.00 0.00 → 3.19 0.02 -0.11", "Al* -1.54 -0.87 2.43 → -1.63 -0.88 2.50", "Al* -0.02 1.77 2.43 → -0.04 1.84 2.48", "Al* -1.58 -0.88 -2.52 → -1.54 -0.88 -2.44", "Al* -0.02 1.81 -2.52 → -0.01 1.78 -2.44", "Al* -1.57 -2.68 -0.03 → -1.57 -2.69 -0.03", "Al* 1.53 2.70 -0.03 → 1.54 2.70 -0.03", "N* -0.07 0.04 -3.11 → -0.06 0.04 -3.11", "Al* -1.56 2.70 -0.01 → -1.51 2.66 -0.02", "Al* -3.11 0.00 -0.01 → -3.05 -0.02 -0.01", "Al* 1.53 -0.88 -2.65 → 1.52 -0.88 -2.63", "N* -1.59 -2.69 1.87 → -1.61 -2.68 1.88"]}, "run_times": ["r²SCAN relaxation of the crystal, in the DFT code (4 atoms): 8 s on 16 vCPUs (AMD EPYC).", "r²SCAN relaxation, in the DFT code, 4 runs (95 to 299 atoms): 12 to 44 s each on 16 vCPUs (AMD EPYC).", "r²SCAN elastic band, in the DFT code, 2 runs (95 to 299 atoms): 34 to 116 s each on 32 vCPUs (AMD EPYC).", "r²SCAN single point, in the DFT code, 4 runs (95 to 299 atoms): 11 to 35 s each on 16 vCPUs (AMD EPYC).", "HSE06 single point, in the DFT code, 2 runs (95 atoms): 51 to 68 s each on 16 vCPUs (AMD EPYC).", "RPA+ single point on r²SCAN's orbitals, in the DFT code, 2 runs (95 atoms): 451 to 498 s each on 32 vCPUs (AMD EPYC).", "RPA+ single point on HSE06's orbitals, in the DFT code, 2 runs (95 atoms): 542 to 633 s each on 32 vCPUs (AMD EPYC).", "CCSD(T) within RPA+ single point on HSE06's orbitals, in the DFT code, 2 runs (95 atoms): 2,408 to 2,417 s each on 32 vCPUs (AMD EPYC)."]}